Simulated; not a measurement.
{"property": "how strain changes a point defect's energies", "host": "4H-SiC", "formula": "SiC", "defect": "C on a site of Si paired with C on a site of Si", "symbol": "C_Si–C_Si", "method": "Plane-wave PAW DFT, in a supercell of 400 sites with one k-point at Γ, Gaussian smearing of 0.01 eV and no symmetry, at 0 K and without vibrations, dispersion or spin–orbit coupling. Each charge starts from its own lowest site, structure and spin, which a search of many sites, rebonded shapes and random moves had found in r²SCAN and HSE06, without strain and with an older build. HSE06 relaxed the atoms to 0.005 eV/Å without strain, and to 0.01 at each strain of the series. DD-r²SCAN and r²SCAN each moved the atoms again, without strain. Each method has its own lattice and elastic constants, and its cutoff's middle is 390 eV in HSE06, 450 eV in DD-r²SCAN and 450 eV in r²SCAN. DD-r²SCAN is a dielectric-dependent global hybrid on r²SCAN, whose 15.1% of exact exchange is the inverse of r²SCAN's optical permittivity. G₀W₀ gives only the slope of the host's gap, on r²SCAN's orbitals and lattice and among 6×6×2 k-points. Each relaxed cell was searched for lower electronic states, with an open shell's net spin held. A strained one starts from the unstrained structure and magnetic order, so another form may come lower under strain. Dipoles come from the stress less the perfect supercell's, averaged over the defect's own symmetry. Charged formation energies have Kumagai and Oba's correction, with r²SCAN's static permittivity and its slope in the strain. Their dipoles take the band edge's own slope, in place of the program's estimated offset.", "known_error": "Against measurements, and as a share of their mean size, HSE06 missed the volumes of 12 dopants in Si, Ge, GaAs and diamond by 20% on average, the pressure shifts of 16 levels in Si, Ge, GaAs and InP by 19%, and the traceless dipoles of 6 defects in Si and diamond by 26%, with every clear sign right. Most of those levels' shifts are largely the band's own. No other host was checked, and so no oxide or nitride.", "definitions": "Strain and stress are positive in tension. The conventional cell's a lies along x and its b in the plane of x and y, and tensors are listed as xx, yy, zz, yz, xz and xy. The elastic dipole is minus the formation energy's slope in the strain, with the atoms' chemical potentials fixed. The relaxation volume is that energy's slope in the pressure, where 1 Å³ is 6.24 meV/GPa. It's the crystal's change of volume at a fixed number of sites. An atom's listed neighbours are only its nearest, and may leave out bonds that are over about a tenth longer. A charged defect's values depend on where its electrons go, and have the Fermi level tied to the valence band's top unless they name the conduction band. Where a strain splits either edge, dipoles and slopes take its mean, while the series takes the highest valence state and the lowest conduction one. Under biaxial strain the crystal is a film on the named plane with a free face, and under uniaxial stress a bar along the named direction with free sides, both by linear elasticity. Slopes are for the printed orientation under each equivalent plane or direction. The series takes at each sign the one that lowers the energy most, as if the defect could turn. Each charge is oriented and turned by itself, so the difference of two charges' printed slopes needn't be a level's. The values hold only for the printed form and its copies under the host's symmetry. Any form on an unlike site or along an unlike bond (basal instead of along c, or the reverse) wasn't strained, though it can lie close in energy and have slopes of the other sign.", "notes": ["At the charge 0: In the search this pair lay above its separated parts at every Fermi level, so it isn't bound, and would last only while they can't move."], "host_crystal": {"space_group": "P6_3mc", "a_b_c_Å": {"HSE06": [3.073, 3.073, 10.056], "DD-r²SCAN": [3.069, 3.069, 10.048], "r²SCAN": [3.078, 3.078, 10.077]}, "volume_per_atom_Å3": {"HSE06": 10.28, "DD-r²SCAN": 10.25, "r²SCAN": 10.33}, "bulk_modulus_GPa": {"HSE06": 233, "DD-r²SCAN": 235, "r²SCAN": 227}, "elastic_constants_in_HSE06_GPa": {"C11": 528, "C12": 115, "C13": 58, "C33": 577, "C44": 171, "C66": 207}, "band_gap_eV": {"HSE06": 3.15, "DD-r²SCAN": 3.51, "r²SCAN": 2.61}, "gap_under_pressure_meV_per_GPa": {"HSE06": 2.4, "DD-r²SCAN": 3.0, "r²SCAN": 2.2, "G₀W₀": 4.4}, "dipole_to_add_per_unit_charge_for_the_conduction_band_in_HSE06_eV": [-2.6, -2.6, 6.7, 0.0, 0.0, 0.0]}, "states": [{"charge": 2, "net_spin_μB": 0, "structure_in_HSE06": {"point_group_within_0.1_Å": "1", "in_words": "One C has 4 C at 1.48 to 1.71 Å, and lies 0.16 Å from a site of Si, which in the perfect crystal has 4 neighbours at a mean 1.88 Å. One C lies between the sites, with 1 C at 1.48 Å and 2 Si at 1.98 to 2.00 Å. One C has 3 C at 1.51 Å, and lies 0.50 Å from a site of Si, which in the perfect crystal has 4 neighbours at a mean 1.88 Å. A site of C, which in the perfect crystal has 4 neighbours at a mean 1.88 Å, is empty, with 2 Si at 1.91 Å, 1 C at 1.97 Å and 1 C at 2.37 Å from its middle. The host's other largest moves are C by 0.40 Å.", "nearest_atoms_Å": ["C -1.14 -0.98 0.34", "C 0.13 -0.93 -0.40", "C 0.51 2.08 0.42", "C -0.80 2.42 -0.25", "C 0.51 1.68 1.88", "C 1.81 2.44 -0.25", "C -2.41 -0.25 -0.28", "C -1.06 -1.02 1.94", "C -0.81 -2.49 -0.39", "Si 0.41 -0.29 -2.27", "Si 1.97 -1.19 0.28"]}, "Bader_charges_and_volumes_in_HSE06": "C +0.06 e and 6.9 Å³; C -1.22 e and 12.7 Å³; C +0.02 e and 8.1 Å³; the perfect host's C -2.87 e and 16.3 Å³; the perfect host's Si +2.87 e and 4.3 Å³", "elastic_dipole_eV": {"HSE06": [-24.3, -11.4, -30.2, 7.3, 1.6, -5.6], "DD-r²SCAN": [-24.3, -11.2, -29.9, 7.6, 1.5, -5.4], "r²SCAN": [-22.3, -10.9, -28.9, 6.5, 1.2, -2.1]}, "relaxation_volume_Å3": {"HSE06": -15.2, "DD-r²SCAN": -14.9, "r²SCAN": -14.7}, "relaxation_volume_with_the_Fermi_level_at_the_conduction_band_Å3": {"HSE06": -14.4, "DD-r²SCAN": -13.9, "r²SCAN": -14.0}, "slopes_of_the_formation_energy": {"meV_per_%_of_biaxial_strain": {"(0 0 1)": {"HSE06": 297, "DD-r²SCAN": 301, "r²SCAN": 281}}, "meV_per_%_of_strain_under_uniaxial_stress": {"[1 0 0]": {"HSE06": 195, "DD-r²SCAN": 199, "r²SCAN": 181}, "[1 1 0]": {"HSE06": 137, "DD-r²SCAN": 137, "r²SCAN": 100}, "[0 1 0]": {"HSE06": 20, "DD-r²SCAN": 24, "r²SCAN": 57}}}}, {"charge": 1, "net_spin_μB": 1, "structure_in_HSE06": {"point_group_within_0.04_Å": "1", "in_words": "One C has 4 C at 1.56 to 1.66 Å, and lies on a site of Si, which in the perfect crystal has 4 neighbours at a mean 1.88 Å. One C has 3 C at 1.52 Å, and lies 0.46 Å from a site of Si, which in the perfect crystal has 4 neighbours at a mean 1.88 Å. The host's other largest moves are C by 0.44 Å. The largest moments, in μB, are 0.54 on C.", "nearest_atoms_Å": ["C -0.78 -1.57 -0.08", "C 0.78 1.57 0.08", "C -0.53 1.96 -0.58", "C 2.09 1.96 -0.58", "C 0.78 1.20 1.56", "C 0.54 -1.02 -0.70", "C -2.11 -0.76 -0.63", "C -0.76 -1.53 1.58", "C -0.79 -3.14 -0.64"]}, "Bader_charges_and_volumes_in_HSE06": "C +0.10 e and 6.8 Å³; C +0.03 e and 7.7 Å³", "elastic_dipole_eV": {"HSE06": [-25.8, -12.3, -30.2, 4.4, 1.3, 2.3], "DD-r²SCAN": [-25.6, -11.7, -29.9, 4.5, 1.4, 2.4], "r²SCAN": [-24.5, -11.5, -28.8, 4.4, 1.4, 2.2]}, "relaxation_volume_Å3": {"HSE06": -15.7, "DD-r²SCAN": -15.3, "r²SCAN": -15.3}, "relaxation_volume_with_the_Fermi_level_at_the_conduction_band_Å3": {"HSE06": -15.3, "DD-r²SCAN": -14.8, "r²SCAN": -14.9}, "slopes_of_the_formation_energy": {"meV_per_%_of_biaxial_strain": {"(0 0 1)": {"HSE06": 321, "DD-r²SCAN": 319, "r²SCAN": 309}}, "meV_per_%_of_strain_under_uniaxial_stress": {"[1 0 0]": {"HSE06": 209, "DD-r²SCAN": 211, "r²SCAN": 202}, "[1 1 0]": {"HSE06": 62, "DD-r²SCAN": 61, "r²SCAN": 61}, "[0 1 0]": {"HSE06": 111, "DD-r²SCAN": 110, "r²SCAN": 108}}}}, {"charge": 0, "net_spin_μB": 0, "structure_in_HSE06": {"point_group_within_0.1_Å": "m", "in_words": "One C has 4 C at 1.64 to 1.73 Å, and lies on a site of Si, which in the perfect crystal has 4 neighbours at a mean 1.88 Å. A second has the same distances.", "nearest_atoms_Å": ["C -0.74 -1.28 0.00", "C 0.74 1.28 0.00", "C -2.10 -0.55 -0.56", "C -0.57 2.09 -0.56", "C -0.75 -1.33 1.64", "C 0.78 1.31 1.64", "C 2.12 2.06 -0.57", "C -0.72 -2.87 -0.57", "C 0.64 -0.37 -0.52"]}, "Bader_charges_and_volumes_in_HSE06": "C +0.08 e and 7.1 Å³; C +0.08 e and 7.1 Å³", "elastic_dipole_eV": {"HSE06": [-28.7, -29.7, -28.2, 0.2, -0.4, -0.9], "DD-r²SCAN": [-28.1, -29.0, -27.7, 0.2, -0.4, -0.8], "r²SCAN": [-27.0, -27.8, -26.8, 0.3, -0.4, -0.7]}, "relaxation_volume_Å3": {"HSE06": -19.9, "DD-r²SCAN": -19.3, "r²SCAN": -19.2}, "slopes_of_the_formation_energy": {"meV_per_%_of_biaxial_strain": {"(0 0 1)": {"HSE06": 528, "DD-r²SCAN": 521, "r²SCAN": 501}}, "meV_per_%_of_strain_under_uniaxial_stress": {"[1 0 0], [0 1 0]": {"HSE06": 202, "DD-r²SCAN": 202, "r²SCAN": 196}, "[1 1 0]": {"HSE06": 221, "DD-r²SCAN": 219, "r²SCAN": 210}}}}], "levels": [{"transition": "(+2/+1)", "notes": ["In r²SCAN it lies outside the gap."], "above_the_valence_band_eV": {"HSE06": 0.16, "DD-r²SCAN": 0.12, "r²SCAN": -0.29}, "growth_of_its_distance_from_the_valence_band_meV_per_GPa": {"HSE06": -4, "DD-r²SCAN": -3, "r²SCAN": -4}, "growth_of_its_distance_from_the_conduction_band_meV_per_GPa": {"HSE06": 6, "DD-r²SCAN": 6, "r²SCAN": 6}}, {"transition": "(+1/0)", "above_the_valence_band_eV": {"HSE06": 0.22, "DD-r²SCAN": 0.45, "r²SCAN": 0.02}, "growth_of_its_distance_from_the_valence_band_meV_per_GPa": {"HSE06": -26, "DD-r²SCAN": -25, "r²SCAN": -25}, "growth_of_its_distance_from_the_conduction_band_meV_per_GPa": {"HSE06": 28, "DD-r²SCAN": 28, "r²SCAN": 27}}], "agreement_of_the_methods": "Each of the defect's volumes and slopes has 3 methods. Of the 19 that aren't close to zero, they agree on every sign, and their range is a median 4% of the largest size. They agree on the order of the charges' volumes.", "series_in_HSE06": {"hydrostatic_pressure": {"volume_change_%": [-1.5, 0.0, 1.5], "pressure_GPa": [3.6, 0.0, -3.38], "band_gap_eV": [3.154, 3.146, 3.137], "charge_+2": {"change_in_formation_energy_meV": [-336, 0, 312], "the_same_at_the_conduction_band_meV": [-320, 0, 294], "mean_distance_from_C_to_its_3_nearest_C_Å": [1.526, 1.534, 1.545], "mean_distance_from_C_to_its_1_nearest_C_Å": [1.472, 1.478, 1.502]}, "charge_+1": {"change_in_formation_energy_meV": [-349, 0, 334], "the_same_at_the_conduction_band_meV": [-341, 0, 325], "mean_distance_from_C_to_its_4_nearest_C_Å": [1.626, 1.634, 1.642], "mean_distance_from_C_to_its_3_nearest_C_Å": [1.514, 1.518, 1.523]}, "charge_0": {"change_in_formation_energy_meV": [-441, 0, 426], "mean_distance_from_C_to_its_4_nearest_C_Å": [1.667, 1.677, 1.687]}, "(+2/+1)_above_the_valence_band_eV": [0.15, 0.163, 0.185], "(+1/0)_above_the_valence_band_eV": [0.132, 0.224, 0.315], "notes": ["At -1.5%, the two levels of the charge +1 are in reverse order, so it isn't stable at any Fermi level there."]}, "biaxial_strain_on_(0 0 1)": {"strain_%": [-2.0, -1.0, 0.0, 1.0, 2.0], "stress_GPa": [-13.71, -6.58, 0.0, 6.06, 11.62], "volume_change_per_unit_strain": 1.8, "band_gap_eV": [2.986, 3.073, 3.146, 3.145, 3.042], "rise_of_the_valence_top_beyond_its_mean_slope_meV": [14, 3, 0, 62, 158], "charge_+2": {"change_in_formation_energy_meV": [-652, -310, 0, 361, 708], "the_same_at_the_conduction_band_meV": [-972, -456, 0, 359, 500], "mean_distance_from_C_to_its_3_nearest_C_Å": [1.52, 1.526, 1.534, 1.548, 1.556], "mean_distance_from_C_to_its_1_nearest_C_Å": [1.465, 1.47, 1.478, 1.517, 1.533]}, "charge_+1": {"change_in_formation_energy_meV": [-712, -338, 0, 361, 716], "the_same_at_the_conduction_band_meV": [-872, -410, 0, 360, 612], "mean_distance_from_C_to_its_4_nearest_C_Å": [1.617, 1.625, 1.634, 1.642, 1.651], "mean_distance_from_C_to_its_3_nearest_C_Å": [1.512, 1.515, 1.518, 1.522, 1.527]}, "charge_0": {"change_in_formation_energy_meV": [-1121, -544, 0, 511, 988], "mean_distance_from_C_to_its_4_nearest_C_Å": [1.653, 1.665, 1.677, 1.689, 1.701]}, "(+2/+1)_above_the_valence_band_eV": [0.103, 0.135, 0.163, 0.163, 0.172], "(+1/0)_above_the_valence_band_eV": [-0.185, 0.017, 0.224, 0.373, 0.496], "notes": ["At -2% and -1%, the two levels of the charge +1 are in reverse order, so it isn't stable at any Fermi level there.", "At -2%, (+1/0) lies in the valence band, so the charge +1 isn't stable in the gap there, though the supercell holds it."]}, "uniaxial_stress_along_[1 0 0]_unless_another_is_named": {"strain_%": [-1.0, 0.0, 1.0], "stress_GPa": [-5.12, 0.0, 4.87], "volume_change_per_unit_strain": 0.71, "band_gap_eV": [3.04, 3.146, 3.068], "rise_of_the_valence_top_beyond_its_mean_slope_meV": [55, 0, 50], "charge_+2": {"direction": ["[1 0 0]", null, "[0 1 0]"], "change_in_formation_energy_meV": [-91, 0, 107], "the_same_at_the_conduction_band_meV": [-302, 0, -49], "mean_distance_from_C_to_its_3_nearest_C_Å": [1.528, 1.534, 1.534], "mean_distance_from_C_to_its_1_nearest_C_Å": [1.47, 1.478, 1.476]}, "charge_+1": {"direction": ["[1 0 0]", null, "[1 1 0]"], "change_in_formation_energy_meV": [-156, 0, 101], "the_same_at_the_conduction_band_meV": [-262, 0, 23], "mean_distance_from_C_to_its_4_nearest_C_Å": [1.63, 1.634, 1.636], "mean_distance_from_C_to_its_3_nearest_C_Å": [1.515, 1.518, 1.519]}, "charge_0": {"direction": ["[1 1 0]", null, "[1 0 0]"], "change_in_formation_energy_meV": [-226, 0, 199], "mean_distance_from_C_to_its_4_nearest_C_Å": [1.671, 1.677, 1.68]}, "(+2/+1)_above_the_valence_band_eV": [0.097, 0.163, 0.157], "(+1/0)_above_the_valence_band_eV": [0.154, 0.224, 0.321]}}, "run_times": ["HSE06 relaxation and search for lower states of the perfect supercell, in the DFT code (400 atoms): 36 s on one H200.", "HSE06 relaxation and search for lower states, in the DFT code, 3 runs (400 atoms): 30 to 39 s each on one H100.", "HSE06 relaxations and searches for lower states under strain of the perfect supercell, in the DFT code, 4 runs (400 atoms): 63 to 113 s each on one H200.", "HSE06 relaxations and searches for lower states under strain, in the DFT code, 3 runs (400 atoms): 184 to 216 s each on one H100.", "HSE06 relaxations and searches for lower states under strain of the perfect supercell, in the DFT code (400 atoms): 61 s on one H100.", "DD-r²SCAN relaxation and search for lower states of the perfect supercell, in the DFT code (400 atoms): 45 s on one H100.", "DD-r²SCAN relaxation and search for lower states, in the DFT code, 3 runs (400 atoms): 41 to 60 s each on one H100.", "r²SCAN relaxation and search for lower states of the perfect supercell, in the DFT code (400 atoms): 122 s on 16 vCPUs (AMD EPYC).", "r²SCAN relaxation and search for lower states, in the DFT code, 3 runs (400 atoms): 207 to 302 s each on 16 vCPUs (AMD EPYC 9755, Intel Xeon Platinum 8488C)."]}